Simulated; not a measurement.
{"formula": "SrAu2(SO4)4", "space_group": "C2/m", "property": "Bader charges", "method": {"name": "r²SCAN, with Bader's analysis of the density", "program": "our DFT code", "known_error": "In our tests on over 100 crystals, our DFT code's and VASP's mean charges of an element differed by 0.01 e in the median, and by about 0.3 e at most, in perchlorates, where our DFT code's match a calculation with all the electrons."}, "notes": ["Sites are numbered by element in the order of the structure's list, and are given only where an element's atoms differ by 0.05 e or more.", "A Bader charge is not an oxidation state: in a salt it's usually smaller, and in an alloy it also counts how the atoms share the space.", "Our own script averages the atoms' charges, and gives any maximum of the density on a bond between two like atoms of a non-metal or metalloid to those atoms.", "The values leave out spin–orbit coupling.", "The remaining notes are on the crystal's structure and ground state.", "In our tests on compounds of Rh, Ir, Pd, Pt or Au with oxygen or a halogen, the gap in r²SCAN was typically 30 to 50% narrower than HSE06's, which may itself be too wide."], "values": {"mean_charges_e": {"Sr": 1.78, "Au": 1.31, "S": 4.05, "O": -1.29}, "charges_of_unlike_sites_e": {"O1": -1.18, "O2": -1.4, "O3": -1.18, "O4": -1.39}, "mean_basin_volumes_Å3": {"Sr": 17.2, "Au": 19.9, "S": 3.6, "O": 15.5}}, "structure": {"cell": {"a": 9.389, "b": 9.043, "c": 8.903, "beta": 111.69}, "sites": [["Sr", "2a", 0, 0, 0], ["Au", "2c", 0, 0, 0.5], ["Au", "2d", 0, 0.5, 0.5], ["S", "8j", 0.1609, 0.2493, 0.7351], ["O", "8j", 0.0186, 0.348, 0.6692], ["O", "8j", 0.1375, 0.1608, 0.8582], ["O", "8j", 0.1642, 0.152, 0.595], ["O", "8j", 0.2009, 0.1639, 0.2181]], "relaxed_in": "r²SCAN", "starting_structure": "a guess, made by putting other elements into another crystal's structure, and relaxing or resizing it with learned potentials"}, "ground_state": {"method": "r²SCAN", "program": "our DFT code", "energy_above_hull_meV_per_atom": 0, "magnetic_order": "none"}, "notes_on_the_results": {"notes": ["The basins leave out 9% of the cell, where the density is under 0.001 electrons per bohr³."]}, "run_times": {"this_property": ["Our DFT code, r²SCAN single point with Bader charges (23 atoms, 147 k-points): 20 s on 16 vCPUs (AMD EPYC)."]}}